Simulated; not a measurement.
{"formula": "Cs3KCdCl6", "space_group": "R-3c", "property": "Bader charges", "method": {"name": "r²SCAN+rVV10, with Bader's analysis of the density", "program": "our DFT code", "known_error": "In our tests on over 100 crystals, our DFT code's and VASP's mean charges of an element differed by 0.01 e in the median, and by about 0.3 e at most, in perchlorates, where our DFT code's match a calculation with all the electrons."}, "notes": ["A Bader charge is not an oxidation state: in a salt it's usually smaller, and in an alloy it also counts how the atoms share the space.", "Our own script averages the atoms' charges, and gives any maximum of the density on a bond between two like atoms of a non-metal or metalloid to those atoms.", "The remaining notes are on the crystal's structure and ground state.", "The gap of a halide in r²SCAN+rVV10 is typically 25 to 35% too narrow, by our tests."], "structure": {"cell": {"a": 12.933, "c": 15.226}, "sites": [["Cs", "18e", 0.3722, 0, 0.25], ["K", "6a", 0, 0, 0.25], ["Cd", "6b", 0, 0, 0], ["Cl", "36f", 0.0225, 0.1755, 0.396]], "relaxed_in": "r²SCAN+rVV10", "starting_structure": "a guess, made by putting other elements into another crystal's structure, and relaxing or resizing it with learned potentials"}, "values": {"mean_charges_e": {"Cs": 0.86, "K": 0.85, "Cd": 1.2, "Cl": -0.77}, "mean_basin_volumes_Å3": {"Cs": 37.4, "K": 20.8, "Cd": 15.9, "Cl": 33.9}}, "ground_state": {"method": "r²SCAN+rVV10", "program": "our DFT code", "energy_above_hull_meV_per_atom": 0, "magnetic_order": "none"}, "notes_on_the_results": {"notes": ["The basins leave out 4% of the cell, where the density is under 0.001 electrons per bohr³."]}, "run_times": {"this_property": ["Our DFT code, r²SCAN+rVV10 single point with Bader charges (22 atoms, 54 k-points): 20 s on 16 vCPUs (Intel Xeon)."]}}